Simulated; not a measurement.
{"series": "Adsorption of the hydrogen halides on bare β-Si₃N₄(0001)", "what_changes": "the halogen", "about": "These values are gathered from the members' own records, and the series may have further members that aren't given here. A pair of members is compared in the methods that have both. The methods disagree on it if two put it in opposite orders, each by more than any stated margin, and it's otherwise too close to tell if one is within that margin. Signs are counted likewise. A percentage is null where the mean size is within the margin. Agreement between methods doesn't show that they're right.", "quantities": [{"quantity": "adsorption energy, in eV", "methods_and_checks": ["Plane-wave PAW DFT, with one adsorbate in a periodic slab's cell. A learned potential proposed the poses, r²SCAN+rVV10 relaxed the best, and the other functionals took its lowest structure, which they relaxed again on metals and left as it was elsewhere, so another form may be lower in them. Each value is for the lowest structure found in which the adsorbate stays whole, counted from the clean slab and the free adsorbate, and is negative for binding. A member that reacted in every start, or in effect in its lowest structure, is missing. Reactions weren't searched for and no barrier was calculated, so a member with no remark on a lower product may be only metastable too. Members can also differ in their cell, as each one's coverage shows, and unlike surfaces in their slab's thickness and in how fully they're ended."], "members": [{"member": "HCl", "note": "0.7 per nm²; Cl bonded to the surface's Si at 2.35 Å; counted from a metastable form of the clean slab; the search also met a lower product of a reaction, at -3.63 eV in r²SCAN+rVV10; its class is unchecked against measurements", "r²SCAN+rVV10": -0.77, "rev-vdW-DF2": -0.67, "RPBE-D3": -0.57, "HSE06-D3": -0.79, "ωB97M-V": -0.74}, {"member": "HBr", "note": "0.7 per nm²; Br bonded to the surface's Si at 2.49 Å; counted from a metastable form of the clean slab; the search also met a lower product of a reaction, at -3.55 eV in r²SCAN+rVV10; its class is unchecked against measurements", "r²SCAN+rVV10": -0.87, "rev-vdW-DF2": -0.79, "RPBE-D3": -0.72, "HSE06-D3": -0.95, "ωB97M-V": -0.83}], "agreement": {"margin": 0.05, "all methods": {"on_each_member's_sign": {"agree": 2, "disagree": 0}, "on_each_pair's_order": {"agree": 1, "disagree": 0}}, "rev-vdW-DF2 against r²SCAN+rVV10": {"on_each_member's_sign": {"agree": 2, "disagree": 0}, "on_each_pair's_order": {"agree": 1, "disagree": 0}, "mean_difference": 0.09, "mean_absolute_difference_as_percent_of_the_mean_size": 11.0, "mean_absolute_difference_in_changes_between_members_as_percent_of_their_mean_size": 20.0}, "RPBE-D3 against r²SCAN+rVV10": {"on_each_member's_sign": {"agree": 2, "disagree": 0}, "on_each_pair's_order": {"agree": 1, "disagree": 0}, "mean_difference": 0.175, "mean_absolute_difference_as_percent_of_the_mean_size": 21.3, "mean_absolute_difference_in_changes_between_members_as_percent_of_their_mean_size": 50.0}, "HSE06-D3 against r²SCAN+rVV10": {"on_each_member's_sign": {"agree": 2, "disagree": 0}, "on_each_pair's_order": {"agree": 1, "disagree": 0}, "mean_difference": -0.05, "mean_absolute_difference_as_percent_of_the_mean_size": 6.1, "mean_absolute_difference_in_changes_between_members_as_percent_of_their_mean_size": 60.0}, "ωB97M-V against r²SCAN+rVV10": {"on_each_member's_sign": {"agree": 2, "disagree": 0}, "on_each_pair's_order": {"agree": 1, "disagree": 0}, "mean_difference": 0.035, "mean_absolute_difference_as_percent_of_the_mean_size": 4.3, "mean_absolute_difference_in_changes_between_members_as_percent_of_their_mean_size": 10.0}}}]}